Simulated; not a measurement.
{"property": "segregation of a dopant, solute or vacancy to a planar fault", "host": "Si", "host_structure": "diamond-cubic", "fault": "intrinsic stacking fault on (1 1 1)", "guest": "interstitial Fe, neutral", "series": ["Interstitials at the intrinsic stacking fault on (1 1 1) in diamond-cubic Si"], "definition": "A segregation energy is that of the cell with the guest at a site, less that with it at the reference, 10.6 Å from the fault's middle. A negative one means that the fault binds the guest. The record is for this charge alone, which needn't be the stable one.", "method": "r²SCAN, with plane waves and PAW, in a fixed periodic cell of 192 sites, in which the faults lie 25 Å apart and the guest 13.3 Å from its images. The learned potential PET-MAD, which knows no charge, relaxed 17 starts, in the empty spheres and bonds near the fault and far from it. r²SCAN relaxed every atom from 8 starts, among them the potential's lowest forms, shaken and without symmetry. The plane waves faded out smoothly about a cutoff of 510 eV, with Gaussian smearing of 0.01 eV, and energies are taken to zero width. The k-mesh was 2×2×1, shifted off Γ. The DFT code's search for lower electronic states ran on each final structure, and included magnetic ones. HSE06 and PBEsol repeated the main sites as single points on r²SCAN's structures, at 390 and 390 eV. The structures were scaled by 0.998 for PBEsol, which brings the pure host to that functional's own volume. There is no spin–orbit coupling, and no vibration or temperature. Neighbours are listed out to 2.88 Å, or to 1.22 times the nearest one's distance if that is more.", "known_errors": "No segregation energy has been checked against a measurement. Wider or longer cells moved ten guests' energies by 0.003 eV (3%) on average, and at most by 0.019. A search with about three times the starts, and harder shakes, changed one of 32 cases drawn at random by over 0.01 eV: an interstitial H, by 0.08. None of those guests had a lone pair.", "segregation_energy_on_the_lowest_site_found_in_the_fault's_own_layers_eV": {"r2SCAN": 0.004, "HSE06": 0.1, "PBEsol": -0.219}, "agreement": "The methods disagree on the sign. They span 0.319, or 296% of their mean size.", "sites": [{"height_ang": -1.57, "segregation_energy_eV": {"r2SCAN": 0.004, "HSE06": 0.1, "PBEsol": -0.219}, "r2SCAN": {"neighbours_ang": "1 Si at 2.196, 1 Si at 2.203, 3 Si at 2.484, 3 Si at 2.507", "bader_charge_e": -0.07, "moment_muB": 1.68, "gap_on_a_mesh_that_misses_the_band_edges_eV": 0.8}}, {"height_ang": -1.58, "segregation_energy_eV": {"r2SCAN": 0.241}, "r2SCAN": {"neighbours_ang": "2 Si at 2.200, 4 Si at 2.389", "moment_muB": 1.63, "gap_on_a_mesh_that_misses_the_band_edges_eV": 0.8}}, {"height_ang": -1.58, "segregation_energy_eV": {"r2SCAN": 0.825}, "r2SCAN": {"neighbours_ang": "4 Si at 2.405, 1 Si at 2.620, 1 Si at 2.626", "bader_charge_e": 0.32, "moment_muB": 2.7, "gap_on_a_mesh_that_misses_the_band_edges_eV": 0.04}}, {"height_ang": 4.35, "segregation_energy_eV": {"r2SCAN": 0.009}, "r2SCAN": {"neighbours_ang": "1 Si at 2.385, 3 Si at 2.390, 3 Si at 2.727, 3 Si at 2.736", "bader_charge_e": 0.22, "moment_muB": 1.94, "gap_on_a_mesh_that_misses_the_band_edges_eV": 0.76}}, {"height_ang": 10.63, "role": "the reference", "stands_at_eV": 0.0, "r2SCAN": {"neighbours_ang": "4 Si at 2.390, 6 Si at 2.729", "bader_charge_e": 0.23, "moment_muB": 1.93, "gap_on_a_mesh_that_misses_the_band_edges_eV": 0.79}}, {"height_ang": 11.02, "segregation_energy_eV": {"r2SCAN": 0.649}, "r2SCAN": {"neighbours_ang": "2 Si at 2.285, 2 Si at 2.349, 2 Si at 2.353", "bader_charge_e": 0.03, "moment_muB": 1.78, "gap_on_a_mesh_that_misses_the_band_edges_eV": 0.5}}, {"height_ang": 11.42, "segregation_energy_eV": {"r2SCAN": 0.003}, "r2SCAN": {"neighbours_ang": "4 Si at 2.389, 6 Si at 2.729", "bader_charge_e": 0.22, "moment_muB": 1.93, "gap_on_a_mesh_that_misses_the_band_edges_eV": 0.8}}], "relaxation_volume_at_the_reference_from_the_cell's_pressure_r2SCAN_ang3": 0.3, "clean_fault_r2SCAN": {"energy_mJ_per_m2": 54.6, "expansion_along_the_normal_ang": 0.042, "volume_for_each_site_ang3": 20.21}, "perfect_crystal_r2SCAN": {"space_group": "Fd-3m (227)", "unstrained_cell_to_which_the_indices_refer": {"a_ang": 5.444, "b_ang": 5.444, "c_ang": 5.444, "alpha": 90.0, "beta": 90.0, "gamma": 90.0}, "bulk_modulus_at_fixed_shape_and_sites_GPa": 97, "unstrained_gap_eV": 0.77}, "structures_r2SCAN": {"about": "The atoms are those nearest the guest, in Å from it, with z along the fault's normal.", "cell_ang": [[11.55, -6.668, 0.0], [0.0, 13.336, 0.0], [0.0, 0.0, 25.189]], "at_a_height_of_-1.57_ang": ["Fe 0.000 0.000 0.000", "Si 0.001 0.000 2.196", "Si 0.000 0.000 -2.203", "Si -1.900 -1.097 1.163", "Si 0.001 2.195 1.163", "Si 1.901 -1.097 1.163", "Si -1.901 -1.098 -1.209", "Si 0.000 2.196 -1.209", "Si 1.902 -1.098 -1.209", "Si -1.920 -3.322 1.951", "Si 1.921 -3.322 1.951", "Si -3.837 -0.002 1.951", "Si -1.917 3.325 1.951", "Si 1.918 3.325 1.951", "Si 3.838 -0.002 1.951", "Si 1.922 3.322 -1.987", "Si 3.839 0.003 -1.987", "Si -1.916 -3.326 -1.987", "Si 1.916 -3.326 -1.987", "Si -3.838 0.003 -1.987", "Si -1.922 3.323 -1.987"], "at_the_reference": ["Fe 0.000 0.000 0.000", "Si 0.000 0.000 2.388", "Si -1.951 1.127 -0.798", "Si 1.951 1.126 -0.798", "Si 0.000 -2.253 -0.798", "Si -1.930 1.114 1.574", "Si 1.930 1.114 1.574", "Si 0.000 -2.228 1.574", "Si -1.929 -1.114 -1.576", "Si 0.000 2.228 -1.576", "Si 1.930 -1.114 -1.576"]}, "run_times": ["r²SCAN relaxation of the perfect crystal, in the DFT code (2 atoms): 6 s on 8 vCPUs (AMD EPYC).", "r²SCAN relaxation of a fault, with single points of it and of the perfect crystal, in the DFT code (16 atoms): 24 s on 16 vCPUs (AMD EPYC).", "a search of a guest's sites and forms on the learned potential PET-MAD (192 atoms): 113 s on 16 vCPUs (Intel Xeon).", "r²SCAN runs of the wide cell without a guest, in the DFT code, 2 runs (192 atoms): 14 to 34 s each on 16 vCPUs (AMD EPYC).", "r²SCAN relaxation and single point of a guest at one site, in the DFT code, 8 runs (193 atoms): 392 to 1,094 s each on 16 vCPUs (AMD EPYC).", "HSE06 single points on r²SCAN's structures, in the DFT code (193 atoms): 45 s on one H100.", "PBEsol search for the perfect crystal's volume, in the DFT code (2 atoms): 4 s on 8 vCPUs (AMD EPYC).", "PBEsol single points on r²SCAN's structures, in the DFT code, 2 runs (193 atoms): 85 to 131 s each on 16 vCPUs (AMD EPYC)."]}